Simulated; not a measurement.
{"material": "R3m MoS₂(0001) on C2/c Ta₂O₅(100)", "family": "junctions of semiconductors and insulators", "design": {"substrate": "Ta2O5", "film": "MoS2 R3m", "fit": 1}, "method": "One abrupt interface between two stoichiometric slabs in vacuum, at 0 K, with the film strained to the substrate. Indices are on the axes of each space group's standard setting. Each crystal was relaxed beforehand in r²SCAN+rVV10 in VASP. The learned potential PET-MAD ranked its faces and endings, and with D3 chose the arrangement, and but for magnetic metals and some other magnets set the film's thinning and inner displacements and each slab's far face, which DFT holds as they are. r²SCAN+rVV10 in our DFT code (PAW, 480 eV, dipole correction) relaxed up to 6 Å on each side of the interface, and the same atoms of each slab alone, for up to three pairs of endings. The values are those of the pair with the highest work of separation less the cost of its two cuts, which is the potential's less what the bare slabs gain in DFT. Band edges are those of the unstrained bulk crystals in HSE06, plus any spin–orbit shift from r²SCAN in VASP, lined up by the atoms' potentials in each slab's middle, and followed to the interface along any field there.", "check_against_measurements": {"summary": "The valence offsets were compared with published measurements on 103 pairs, whatever face was measured, and the conduction offsets on 40, many of them derived from measured gaps. They were 0.91 and 0.93 eV off (root mean square). Half of the valence offsets were within 0.38 eV, but 19 missed by over 1 eV, and the worst by 3.9 eV. Sorted afterwards, those with a face that is said to be made neutral by a partly filled plane, or with a warning of a field, did no better than predicting no change, and those with a gap of over 6 eV were about 1.2 eV off. The work and the dipole are unchecked. About a fifth of the library was added after this comparison: most of its magnets, ordered alloys and semimetals, every crystal of over 24 atoms, and those with Pr, Nd or a noble gas.", "properties": {"valence offset": {"bar": "missed, with a mean error in a change of 0.92 eV, against a bar of 0.35 and 1.76 for predicting no change", "least_change_taken_as_resolved": "0.95 eV"}, "conduction offset": {"bar": "missed, with a mean error in a change of 0.70 eV, against a bar of 0.35 and 1.42 for predicting no change", "least_change_taken_as_resolved": "0.95 eV"}}}, "known_limit": "Our DFT code often warns that a k-mesh, which is shifted off Γ, lacks the crystal's symmetry. For 107 bulk crystals with that warning, the HSE06 gaps were within 0.1 eV of VASP's. Its effect on the slabs is untested.", "warnings": ["This is the B form of Ta₂O₅, which is made under pressure, and not the form of usual films.", "Nothing tests how far the two crystals would react in time, or whether this interface could be grown. Other faces, endings or oxygen contents can give very different values."], "substrate": {"formula": "Ta2O5", "space_group": "C2/c", "lattice_lengths_A": [12.798, 4.838, 5.511], "face": "(100)", "cells_in_the_ending": 1, "outer_planes_before_relaxing": "O₂, Ta₂ at 0.8 Å, O₂ at 1.2 Å, O₂ at 2.5 Å", "on_the_relaxed_bare_face": "each element's outermost atom lies at a depth of 0.0 Å for O and 0.8 Å for Ta", "hse06_gap_eV": 4.69, "r2scan_rvv10_gap_without_spin_orbit_coupling_eV": 3.68, "spin_orbit_coupling_included": true, "bare_ionisation_energy_eV": 8.86, "bare_electron_affinity_eV": 4.18}, "film": {"formula": "MoS2", "space_group": "R3m", "lattice_lengths_A": [3.178, 3.178, 18.608], "face": "(0001)", "cells_in_the_ending": 1, "outer_planes_before_relaxing": "S, Mo at 1.6 Å", "on_the_relaxed_bare_face": "each element's outermost atom lies at a depth of 0.0 Å for S and 1.5 Å for Mo", "note": "The lattice lengths are the unstrained crystal's, and the bare levels the strained film's.", "hse06_gap_eV": 1.41, "r2scan_rvv10_gap_without_spin_orbit_coupling_eV": 1.02, "spin_orbit_coupling_included": true, "bare_ionisation_energy_eV": 5.78, "bare_electron_affinity_eV": 4.37}, "fit": "6 cells of MoS₂(0001) on 2 of Ta₂O₅(100), with [10-10] along [001], in 53.3 Å² and 156 atoms; the film is strained by +1.5% and +0.1% in the plane and +0.0% along its normal", "values": {"valence_offset_eV": 2.87, "conduction_offset_eV": -0.4, "work_of_separation_J_per_m2": 0.39, "shortest_distance_across_A": 2.98, "interface_dipole_eV": -0.22, "alignment": "straddling (type I), with the lower conduction edge in MoS₂ and the higher valence edge in MoS₂"}, "standard_errors": {}, "definitions": {"valence_offset_eV": "The film's valence edge less the substrate's.", "conduction_offset_eV": "The film's conduction edge less the substrate's.", "work_of_separation_J_per_m2": "The energy to part the interface into two relaxed slabs, with the film still strained.", "shortest_distance_across_A": "The shortest distance between an atom of the substrate and one of the film.", "interface_dipole_eV": "How far joining raises the film's levels against the substrate's, from where a common vacuum level puts them."}, "search": ["the learned potential PET-MAD, with D3's dispersion, relaxed 32 placings, and has a work of separation of 0.46 J/m² for this one", "Ta₂O₅ ends, before relaxing and in one cell of its face, in O₂, Ta₂ at 0.8 Å, O₂ at 1.2 Å, O₂ at 2.5 Å", "MoS₂ ends, before relaxing and in one cell of its face, in S, Mo at 1.6 Å"], "other_endings": [], "bonding": "shortest distance across 2.98 Å (S–O, the film's atom first); contacts within 1.17 times their covalent radii and 0.7 Å of both atoms' shortest: none", "structure": {"cell_A": [[0.0, 5.511, 0.0], [-9.676, 0.0, 0.0], [0.0, 0.0, 56.0]], "symbols": "O O Ta Ta O O O O O O Ta Ta O O O O Ta Ta O O O O O O Ta Ta O O O O Ta Ta O O O O O O Ta Ta O O O O Ta Ta O O O O O O Ta Ta O O O O Ta Ta O O O O O O Ta Ta O O O O Ta Ta O O O O O O Ta Ta O O S Mo S S Mo S S Mo S S Mo S S Mo S S Mo S S Mo S S Mo S S Mo S S Mo S S Mo S S Mo S S Mo S S Mo S S Mo S S Mo S S Mo S S Mo S S Mo S S Mo S S Mo S S Mo S S Mo S S Mo S", "substrate_atoms": 84, "positions_from_the_learned_potential_A": [[-4.7, 5.14, 7.15], [-0.15, 2.39, 7.15], [-3.76, 3.65, 7.96], [-1.08, 0.89, 7.96], [-2.57, 2.12, 7.96], [-2.28, 4.88, 7.96], [-0.5, 0.99, 9.75], [-4.35, 3.74, 9.75], [-2.14, 2.86, 11.09], [-2.7, 0.11, 11.09], [-1.19, 1.34, 11.49], [-3.64, 4.09, 11.49], [-0.35, 5.05, 12.3], [-4.49, 2.29, 12.3], [-2.07, 1.22, 13.4], [-2.77, 3.98, 13.4], [-1.23, 4.94, 14.22], [-3.61, 2.19, 14.22], [-0.27, 3.41, 14.61], [-4.56, 0.66, 14.61], [-2.88, 2.55, 15.95], [-1.96, 5.3, 15.95], [-4.56, 4.44, 17.3], [-0.27, 1.68, 17.3], [-3.61, 2.91, 17.68], [-1.23, 0.15, 17.68], [-2.77, 1.12, 18.5], [-2.07, 3.88, 18.5], [-4.49, 2.8, 19.61], [-0.35, 0.05, 19.61], [-3.64, 0.99, 20.41], [-1.2, 3.75, 20.41], [-2.71, 4.98, 20.81], [-2.13, 2.22, 20.81], [-0.5, 4.14, 22.15], [-4.34, 1.36, 22.16], [-2.26, 0.25, 23.97], [-2.59, 3.02, 23.88], [-1.08, 4.22, 23.94], [-3.75, 1.47, 23.94], [-0.19, 2.69, 24.72], [-4.7, 5.48, 24.75], [-9.54, 5.14, 7.15], [-4.99, 2.39, 7.15], [-8.6, 3.65, 7.96], [-5.92, 0.89, 7.96], [-7.41, 2.12, 7.96], [-7.12, 4.88, 7.96], [-5.33, 0.99, 9.75], [-9.18, 3.74, 9.75], [-6.98, 2.86, 11.09], [-7.54, 0.11, 11.09], [-6.03, 1.34, 11.49], [-8.48, 4.09, 11.49], [-5.19, 5.05, 12.3], [-9.33, 2.29, 12.3], [-6.91, 1.22, 13.4], [-7.6, 3.98, 13.4], [-6.07, 4.94, 14.22], [-8.44, 2.19, 14.22], [-5.11, 3.41, 14.61], [-9.4, 0.66, 14.61], [-7.72, 2.55, 15.95], [-6.8, 5.3, 15.95], [-9.4, 4.44, 17.3], [-5.11, 1.68, 17.3], [-8.44, 2.91, 17.68], [-6.07, 0.15, 17.68], [-7.6, 1.12, 18.5], [-6.91, 3.88, 18.5], [-9.33, 2.8, 19.61], [-5.19, 0.05, 19.61], [-8.48, 0.99, 20.41], [-6.04, 3.75, 20.41], [-7.54, 4.98, 20.81], [-6.97, 2.22, 20.81], [-5.34, 4.11, 22.16], [-9.18, 1.38, 22.15], [-7.09, 0.26, 23.89], [-7.42, 3.01, 23.96], [-5.93, 4.23, 23.94], [-8.59, 1.47, 23.93], [-4.98, 2.72, 24.75], [-9.49, 5.44, 24.72], [-0.84, 4.22, 48.85], [-0.84, 0.55, 47.3], [-0.84, 4.22, 45.76], [-8.91, 3.3, 42.72], [-8.91, 5.14, 41.18], [-8.91, 3.3, 39.63], [-8.91, 5.14, 36.52], [-0.84, 4.22, 34.97], [-8.91, 5.14, 33.42], [-0.83, 4.22, 30.41], [-0.84, 0.55, 28.86], [-0.86, 4.22, 27.33], [-4.07, 4.22, 48.85], [-4.07, 0.55, 47.3], [-4.07, 4.22, 45.76], [-2.46, 3.3, 42.72], [-2.46, 5.14, 41.18], [-2.46, 3.3, 39.63], [-2.46, 5.14, 36.52], [-4.07, 4.22, 34.97], [-2.46, 5.14, 33.42], [-4.06, 4.21, 30.43], [-4.07, 0.54, 28.88], [-4.06, 4.21, 27.34], [-2.46, 1.46, 48.85], [-2.46, 3.3, 47.3], [-2.46, 1.46, 45.76], [-0.84, 0.55, 42.72], [-0.84, 2.39, 41.18], [-0.84, 0.55, 39.63], [-0.84, 2.38, 36.52], [-2.46, 1.47, 34.97], [-0.84, 2.38, 33.42], [-2.45, 1.46, 30.41], [-2.46, 3.3, 28.88], [-2.46, 1.47, 27.31], [-7.29, 4.22, 48.85], [-7.29, 0.55, 47.3], [-7.29, 4.22, 45.76], [-5.68, 3.3, 42.72], [-5.68, 5.14, 41.18], [-5.68, 3.3, 39.63], [-5.68, 5.14, 36.52], [-7.29, 4.22, 34.97], [-5.68, 5.14, 33.42], [-7.29, 4.21, 30.41], [-7.28, 0.54, 28.88], [-7.28, 4.22, 27.31], [-5.68, 1.46, 48.85], [-5.68, 3.3, 47.3], [-5.68, 1.46, 45.76], [-4.07, 0.55, 42.72], [-4.07, 2.39, 41.18], [-4.07, 0.55, 39.63], [-4.07, 2.38, 36.52], [-5.68, 1.47, 34.97], [-4.07, 2.38, 33.42], [-5.68, 1.46, 30.43], [-5.67, 3.3, 28.88], [-5.68, 1.45, 27.34], [-8.91, 1.46, 48.85], [-8.91, 3.3, 47.3], [-8.91, 1.46, 45.76], [-7.29, 0.55, 42.72], [-7.29, 2.39, 41.18], [-7.29, 0.55, 39.63], [-7.29, 2.38, 36.52], [-8.91, 1.47, 34.97], [-7.29, 2.38, 33.42], [-8.91, 1.47, 30.41], [-8.9, 3.3, 28.86], [-8.88, 1.46, 27.33]], "relaxed_positions_A": [[-4.7, 5.14, 7.15], [-0.15, 2.39, 7.15], [-3.76, 3.65, 7.96], [-1.08, 0.89, 7.96], [-2.57, 2.12, 7.96], [-2.28, 4.88, 7.96], [-0.5, 0.99, 9.75], [-4.35, 3.74, 9.75], [-2.14, 2.86, 11.09], [-2.7, 0.11, 11.09], [-1.19, 1.34, 11.49], [-3.64, 4.09, 11.49], [-0.35, 5.05, 12.3], [-4.49, 2.29, 12.3], [-2.07, 1.22, 13.4], [-2.77, 3.98, 13.4], [-1.23, 4.94, 14.22], [-3.61, 2.19, 14.22], [-0.27, 3.41, 14.61], [-4.56, 0.66, 14.61], [-2.88, 2.55, 15.95], [-1.96, 5.3, 15.95], [-4.56, 4.44, 17.3], [-0.27, 1.68, 17.3], [-3.61, 2.91, 17.68], [-1.23, 0.15, 17.68], [-2.77, 1.12, 18.5], [-2.07, 3.88, 18.5], [-4.49, 2.81, 19.61], [-0.35, 0.05, 19.6], [-3.65, 1.02, 20.42], [-1.19, 3.77, 20.42], [-2.7, 4.99, 20.81], [-2.14, 2.24, 20.81], [-0.5, 4.12, 22.15], [-4.34, 1.37, 22.16], [-2.25, 0.26, 23.9], [-2.59, 3.02, 23.91], [-1.08, 4.23, 23.94], [-3.75, 1.48, 23.95], [-0.19, 2.68, 24.71], [-4.67, 5.47, 24.73], [-9.54, 5.14, 7.15], [-4.99, 2.39, 7.15], [-8.6, 3.65, 7.96], [-5.92, 0.89, 7.96], [-7.41, 2.12, 7.96], [-7.12, 4.88, 7.96], [-5.33, 0.99, 9.75], [-9.18, 3.74, 9.75], [-6.98, 2.86, 11.09], [-7.54, 0.11, 11.09], [-6.03, 1.34, 11.49], [-8.48, 4.09, 11.49], [-5.19, 5.05, 12.3], [-9.33, 2.29, 12.3], [-6.91, 1.22, 13.4], [-7.6, 3.98, 13.4], [-6.07, 4.94, 14.22], [-8.44, 2.19, 14.22], [-5.11, 3.41, 14.61], [-9.4, 0.66, 14.61], [-7.72, 2.55, 15.95], [-6.8, 5.3, 15.95], [-9.4, 4.44, 17.3], [-5.11, 1.68, 17.3], [-8.44, 2.91, 17.68], [-6.07, 0.15, 17.68], [-7.6, 1.12, 18.5], [-6.91, 3.88, 18.5], [-9.33, 2.81, 19.6], [-5.19, 0.06, 19.61], [-8.48, 1.01, 20.42], [-6.03, 3.77, 20.42], [-7.54, 4.99, 20.81], [-6.97, 2.24, 20.81], [-5.33, 4.13, 22.15], [-9.18, 1.37, 22.15], [-7.09, 0.27, 23.9], [-7.42, 3.02, 23.89], [-5.93, 4.24, 23.94], [-8.59, 1.48, 23.94], [-5.01, 2.72, 24.73], [-9.48, 5.44, 24.71], [-0.84, 4.17, 48.92], [-0.84, 0.5, 47.38], [-0.84, 4.18, 45.83], [-8.9, 3.26, 42.8], [-8.9, 5.1, 41.25], [-8.9, 3.26, 39.7], [-8.9, 5.09, 36.59], [-0.84, 4.18, 35.05], [-8.9, 5.09, 33.5], [-0.83, 4.2, 30.4], [-0.84, 0.53, 28.85], [-0.87, 4.19, 27.32], [-4.07, 4.17, 48.92], [-4.07, 0.5, 47.38], [-4.06, 4.18, 45.83], [-2.45, 3.26, 42.8], [-2.45, 5.1, 41.25], [-2.45, 3.26, 39.7], [-2.45, 5.09, 36.59], [-4.06, 4.18, 35.05], [-2.45, 5.09, 33.5], [-4.06, 4.19, 30.44], [-4.07, 0.52, 28.89], [-4.06, 4.19, 27.35], [-2.45, 1.42, 48.92], [-2.45, 3.26, 47.38], [-2.45, 1.42, 45.83], [-0.84, 0.5, 42.8], [-0.84, 2.34, 41.25], [-0.84, 0.5, 39.7], [-0.84, 2.34, 36.59], [-2.45, 1.42, 35.05], [-0.84, 2.34, 33.5], [-2.44, 1.43, 30.42], [-2.46, 3.28, 28.88], [-2.48, 1.44, 27.31], [-7.29, 4.17, 48.92], [-7.29, 0.5, 47.38], [-7.29, 4.18, 45.83], [-5.68, 3.26, 42.8], [-5.68, 5.1, 41.25], [-5.68, 3.26, 39.7], [-5.68, 5.09, 36.59], [-7.29, 4.18, 35.05], [-5.68, 5.09, 33.5], [-7.3, 4.19, 30.42], [-7.28, 0.52, 28.89], [-7.27, 4.2, 27.31], [-5.68, 1.42, 48.92], [-5.68, 3.26, 47.38], [-5.68, 1.42, 45.83], [-4.06, 0.5, 42.8], [-4.06, 2.34, 41.25], [-4.06, 0.5, 39.7], [-4.06, 2.34, 36.59], [-5.68, 1.42, 35.05], [-4.06, 2.34, 33.5], [-5.68, 1.43, 30.44], [-5.67, 3.27, 28.89], [-5.68, 1.43, 27.35], [-8.9, 1.42, 48.92], [-8.9, 3.26, 47.38], [-8.9, 1.42, 45.83], [-7.29, 0.5, 42.8], [-7.29, 2.34, 41.25], [-7.29, 0.5, 39.7], [-7.29, 2.34, 36.59], [-8.9, 1.42, 35.05], [-7.29, 2.34, 33.5], [-8.91, 1.45, 30.4], [-8.9, 3.28, 28.85], [-8.87, 1.44, 27.33]], "largest_force_eV_per_A": 0.077}, "run_times": ["structure search with the learned potential PET-MAD and D3 (156 atoms): 185 s on 16 vCPUs (Intel Xeon).", "r²SCAN+rVV10 potentials and edges of a bulk crystal in our DFT code, 2 runs (3 to 14 atoms): 9 s each on 16 vCPUs (AMD EPYC, Intel Xeon).", "HSE06 band edges of a bulk crystal in our DFT code, 2 runs (3 to 14 atoms): 10 to 17 s each on 16 vCPUs (AMD EPYC).", "r²SCAN+rVV10 relaxation of a slab in our DFT code, 3 runs (72 to 156 atoms): 33 to 432 s each on 16 vCPUs (AMD EPYC).", "r²SCAN+rVV10 single point of a slab in our DFT code, 3 runs (72 to 156 atoms): 26 to 92 s each on 16 vCPUs (AMD EPYC)."]}